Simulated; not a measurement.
{"material": "Pnma YScO₃(110) on C2/c Ta₂O₅(100)", "family": "junctions of semiconductors and insulators", "design": {"substrate": "Ta2O5", "film": "YScO3", "fit": 1}, "method": "One abrupt interface between two stoichiometric slabs in vacuum, at 0 K, with the film strained to the substrate. Indices are on the axes of each space group's standard setting. Each crystal was relaxed beforehand in r²SCAN+rVV10 in VASP. The learned potential PET-MAD ranked its faces and endings, and with D3 chose the arrangement, and but for magnetic metals and some other magnets set the film's thinning and inner displacements and each slab's far face, which DFT holds as they are. r²SCAN+rVV10 in our DFT code (PAW, 480 eV, dipole correction) relaxed up to 6 Å on each side of the interface, and the same atoms of each slab alone, for up to three pairs of endings. The values are those of the pair with the highest work of separation less the cost of its two cuts, which is the potential's less what the bare slabs gain in DFT. Band edges are those of the unstrained bulk crystals in HSE06, plus any spin–orbit shift from r²SCAN in VASP, lined up by the atoms' potentials in each slab's middle, and followed to the interface along any field there.", "check_against_measurements": {"summary": "The valence offsets were compared with published measurements on 103 pairs, whatever face was measured, and the conduction offsets on 40, many of them derived from measured gaps. They were 0.91 and 0.93 eV off (root mean square). Half of the valence offsets were within 0.38 eV, but 19 missed by over 1 eV, and the worst by 3.9 eV. Sorted afterwards, those with a face that is said to be made neutral by a partly filled plane, or with a warning of a field, did no better than predicting no change, and those with a gap of over 6 eV were about 1.2 eV off. The work and the dipole are unchecked. About a fifth of the library was added after this comparison: most of its magnets, ordered alloys and semimetals, every crystal of over 24 atoms, and those with Pr, Nd or a noble gas.", "properties": {"valence offset": {"bar": "missed, with a mean error in a change of 0.92 eV, against a bar of 0.35 and 1.76 for predicting no change", "least_change_taken_as_resolved": "0.95 eV"}, "conduction offset": {"bar": "missed, with a mean error in a change of 0.70 eV, against a bar of 0.35 and 1.42 for predicting no change", "least_change_taken_as_resolved": "0.95 eV"}}}, "known_limit": "Our DFT code often warns that a k-mesh, which is shifted off Γ, lacks the crystal's symmetry. For 107 bulk crystals with that warning, the HSE06 gaps were within 0.1 eV of VASP's. Its effect on the slabs is untested.", "warnings": ["This is the B form of Ta₂O₅, which is made under pressure, and not the form of usual films.", "Nothing tests how far the two crystals would react in time, or whether this interface could be grown. Other faces, endings or oxygen contents can give very different values."], "caution": "Some of these results are doubtful; see the notes after them.", "substrate": {"formula": "Ta2O5", "space_group": "C2/c", "lattice_lengths_A": [12.798, 4.838, 5.511], "face": "(100)", "cells_in_the_ending": 1, "outer_planes_before_relaxing": "O₂, Ta₂ at 0.8 Å, O₂ at 1.2 Å, O₂ at 2.5 Å", "on_the_relaxed_bare_face": "each element's outermost atom lies at a depth of 0.0 Å for O and 0.8 Å for Ta", "hse06_gap_eV": 4.69, "r2scan_rvv10_gap_without_spin_orbit_coupling_eV": 3.68, "spin_orbit_coupling_included": true, "bare_ionisation_energy_eV": 8.87, "bare_electron_affinity_eV": 4.18}, "film": {"formula": "YScO3", "space_group": "Pnma", "lattice_lengths_A": [5.715, 7.888, 5.417], "face": "(110)", "cells_in_the_ending": 1, "outer_planes_before_relaxing": "O₂, YO at 0.7 Å, Sc₂ at 1.4 Å, YO at 2.1 Å (the cut goes through a plane of YO₃, and leaves it partly filled, with O₂)", "on_the_relaxed_bare_face": "each element's outermost atom lies at a depth of 0.0 Å for O, 0.6 Å for Y and 1.2 Å for Sc", "note": "The lattice lengths are the unstrained crystal's, and the bare levels the strained film's.", "hse06_gap_eV": 6.3, "r2scan_rvv10_gap_without_spin_orbit_coupling_eV": 5.03, "spin_orbit_coupling_included": true, "bare_ionisation_energy_eV": 7.63, "bare_electron_affinity_eV": 1.33}, "fit": "1 cell of YScO₃(110) on 2 of Ta₂O₅(100), with [001] along [001], in 53.3 Å² and 164 atoms; the film is strained by +1.7% and −0.7% in the plane and −0.3% along its normal", "values": {"valence_offset_eV": 0.07, "conduction_offset_eV": 1.68, "work_of_separation_J_per_m2": 2.05, "shortest_distance_across_A": 1.98, "interface_dipole_eV": -1.17, "alignment": "between types I and II, as the two valence edges are nearly level"}, "standard_errors": {"work_of_separation_J_per_m2": 0.05, "valence_offset_eV": 0.37, "conduction_offset_eV": 0.37, "interface_dipole_eV": 0.46, "shortest_distance_across_A": 0.01}, "definitions": {"valence_offset_eV": "The film's valence edge less the substrate's.", "conduction_offset_eV": "The film's conduction edge less the substrate's.", "work_of_separation_J_per_m2": "The energy to part the interface into two relaxed slabs, with the film still strained.", "shortest_distance_across_A": "The shortest distance between an atom of the substrate and one of the film.", "interface_dipole_eV": "How far joining raises the film's levels against the substrate's, from where a common vacuum level puts them.", "standard_errors": "Rough allowances for tied endings, a field in a slab, charge in r²SCAN's bands or a semimetal's gap on the k-mesh. They aren't statistical, and leave out the method's own error."}, "search": ["the learned potential PET-MAD, with D3's dispersion, relaxed 32 placings of 2 pairs of endings, and has a work of separation of 2.07 J/m² for this one", "Ta₂O₅ ends, before relaxing and in one cell of its face, in O₂, Ta₂ at 0.8 Å, O₂ at 1.2 Å, O₂ at 2.5 Å", "YScO₃ ends, before relaxing and in one cell of its face, in O₂, YO at 0.7 Å, Sc₂ at 1.4 Å, YO at 2.1 Å (the cut goes through a plane of YO₃, and leaves it partly filled, with O₂)"], "other_endings": ["in the same DFT with YScO₃ ending in Y, O₂ at 0.5 Å, O at 0.9 Å, Sc₂ at 1.5 Å (the cut goes through a plane of YO₃, and leaves it partly filled, with O₂), which ranks 0.00 J/m² behind: valence offset +0.81 eV, conduction offset +2.43 eV, dipole −2.09 eV and work of separation 1.95 J/m², with a bare ionisation energy of 5.96 eV for YScO₃ and O–Ta nearest across (its joined cell's furthest atom, of O, moved 0.70 Å)", "another pair of endings ties with the first, in this ranking or in the potential's alone, so its values could have come first"], "bonding": "shortest distance across 1.98 Å (O–Ta, the film's atom first); contacts within 1.17 times their covalent radii and 0.7 Å of both atoms' shortest: O–Ta 5.6 per nm² at 1.98–2.06 Å, Sc–O 5.6 per nm² at 2.15–2.48 Å, Y–O 5.6 per nm² at 2.30–2.42 Å", "structure": {"cell_A": [[0.0, 5.511, 0.0], [-9.676, 0.0, 0.0], [0.0, 0.0, 50.4]], "symbols": "O O Ta Ta O O O O O O Ta Ta O O O O Ta Ta O O O O O O Ta Ta O O O O Ta Ta O O O O O O Ta Ta O O O O Ta Ta O O O O O O Ta Ta O O O O Ta Ta O O O O O O Ta Ta O O O O Ta Ta O O O O O O Ta Ta O O O O Y O Sc Sc O Y O O O O Y O Sc Sc O Y O O O O Y O Sc Sc O Y O O O O Y O Sc Sc O Y O O O O Y O Sc Sc O Y O O O O Y O Sc Sc O Y O O O O Y O Sc Sc O Y O O O O Y O Sc Sc O Y O O", "substrate_atoms": 84, "positions_from_the_learned_potential_A": [[-4.7, 5.14, 6.74], [-0.15, 2.39, 6.74], [-3.76, 3.65, 7.55], [-1.08, 0.89, 7.54], [-2.57, 2.12, 7.55], [-2.28, 4.88, 7.55], [-0.5, 0.99, 9.34], [-4.35, 3.74, 9.34], [-2.14, 2.86, 10.68], [-2.7, 0.11, 10.68], [-1.19, 1.34, 11.07], [-3.64, 4.09, 11.07], [-0.35, 5.05, 11.89], [-4.49, 2.29, 11.89], [-2.07, 1.22, 12.99], [-2.77, 3.98, 12.99], [-1.23, 4.94, 13.81], [-3.61, 2.19, 13.81], [-0.27, 3.41, 14.19], [-4.56, 0.66, 14.19], [-2.88, 2.55, 15.54], [-1.96, 5.3, 15.54], [-4.56, 4.44, 16.89], [-0.27, 1.68, 16.89], [-3.61, 2.91, 17.27], [-1.23, 0.15, 17.27], [-2.77, 1.12, 18.09], [-2.07, 3.88, 18.09], [-4.49, 2.8, 19.2], [-0.35, 0.05, 19.2], [-3.64, 0.99, 19.99], [-1.19, 3.75, 20.02], [-2.71, 4.97, 20.4], [-2.14, 2.23, 20.4], [-0.49, 4.08, 21.76], [-4.36, 1.4, 21.7], [-1.99, 0.58, 23.02], [-2.72, 3.31, 23.44], [-1.14, 4.47, 23.52], [-3.59, 1.53, 23.45], [-0.28, 2.75, 24.37], [-4.43, 5.4, 24.11], [-9.54, 5.14, 6.74], [-4.99, 2.39, 6.74], [-8.6, 3.65, 7.55], [-5.92, 0.89, 7.54], [-7.41, 2.12, 7.55], [-7.12, 4.88, 7.55], [-5.33, 0.99, 9.34], [-9.18, 3.74, 9.34], [-6.98, 2.86, 10.68], [-7.54, 0.11, 10.68], [-6.03, 1.34, 11.07], [-8.48, 4.09, 11.07], [-5.19, 5.05, 11.89], [-9.33, 2.29, 11.89], [-6.91, 1.22, 12.99], [-7.6, 3.98, 12.99], [-6.07, 4.94, 13.81], [-8.44, 2.19, 13.81], [-5.11, 3.41, 14.19], [-9.4, 0.66, 14.19], [-7.72, 2.55, 15.54], [-6.8, 5.3, 15.54], [-9.4, 4.44, 16.89], [-5.11, 1.68, 16.89], [-8.44, 2.91, 17.27], [-6.07, 0.15, 17.27], [-7.6, 1.12, 18.09], [-6.91, 3.88, 18.09], [-9.33, 2.8, 19.19], [-5.19, 0.04, 19.2], [-8.46, 1.0, 19.96], [-6.01, 3.76, 20.04], [-7.55, 4.98, 20.4], [-6.99, 2.23, 20.41], [-5.4, 4.12, 21.79], [-9.23, 1.38, 21.71], [-7.01, 0.53, 23.36], [-7.6, 3.17, 23.4], [-6.16, 4.35, 23.57], [-8.67, 1.56, 23.45], [-5.15, 2.57, 24.26], [-9.3, 5.47, 24.3], [-4.46, 4.5, 43.66], [-2.84, 1.78, 43.12], [-4.85, 0.93, 43.08], [-6.85, 2.21, 42.94], [-8.03, 0.89, 42.12], [-3.32, 3.59, 42.41], [-9.59, 5.15, 41.9], [-1.64, 1.0, 41.41], [-6.33, 0.07, 41.45], [-4.64, 2.61, 41.16], [-3.52, 5.36, 41.09], [-1.83, 3.13, 40.91], [-6.65, 3.44, 41.04], [-8.67, 2.15, 40.72], [-0.09, 3.9, 40.16], [-4.95, 0.9, 39.98], [-1.17, 5.49, 39.42], [-3.13, 3.83, 39.18], [-7.97, 4.53, 39.27], [-6.41, 2.05, 38.98], [-5.13, 4.8, 38.76], [-3.55, 1.7, 38.64], [-8.45, 1.14, 38.62], [-0.67, 2.72, 38.36], [-1.77, 1.01, 37.76], [-6.61, 3.77, 37.76], [-2.85, 4.82, 37.18], [-4.82, 0.92, 36.88], [-9.67, 0.29, 36.87], [-8.05, 2.71, 36.64], [-6.83, 5.47, 36.56], [-5.22, 3.05, 36.34], [-0.38, 3.67, 36.32], [-2.38, 2.06, 36.03], [-3.44, 3.77, 35.45], [-8.28, 1.01, 35.45], [-4.5, 5.47, 34.87], [-6.49, 3.86, 34.58], [-1.66, 4.48, 34.57], [-0.05, 2.07, 34.34], [-8.5, 4.82, 34.26], [-6.88, 1.72, 34.03], [-2.06, 1.1, 34.02], [-4.02, 2.7, 33.72], [-5.1, 1.01, 33.14], [-0.26, 3.77, 33.14], [-6.18, 4.82, 32.57], [-8.15, 0.92, 32.27], [-3.33, 0.29, 32.25], [-1.7, 2.71, 32.03], [-0.48, 5.47, 31.94], [-8.55, 3.05, 31.72], [-3.71, 3.67, 31.71], [-5.71, 2.06, 31.42], [-6.77, 3.77, 30.84], [-1.93, 1.01, 30.84], [-7.87, 5.42, 30.19], [-0.13, 3.88, 29.94], [-5.02, 4.44, 29.91], [-3.42, 2.07, 29.83], [-2.16, 4.78, 29.7], [-0.54, 1.74, 29.35], [-5.4, 1.1, 29.41], [-7.32, 2.65, 29.25], [-8.45, 1.11, 28.44], [-3.52, 3.69, 28.63], [-9.48, 4.92, 27.77], [-1.95, 0.8, 27.27], [-6.61, 0.46, 27.67], [-4.97, 2.63, 27.39], [-3.92, 5.33, 27.35], [-2.03, 3.01, 27.32], [-6.92, 3.8, 27.41], [-8.54, 2.37, 26.81], [-0.35, 3.58, 26.34], [-5.2, 0.93, 26.07], [-1.75, 4.82, 25.46], [-3.69, 3.74, 25.62], [-6.15, 4.58, 25.54], [-3.18, 1.57, 25.48]], "relaxed_positions_A": [[-4.7, 5.14, 6.74], [-0.15, 2.39, 6.74], [-3.76, 3.65, 7.55], [-1.08, 0.89, 7.54], [-2.57, 2.12, 7.55], [-2.28, 4.88, 7.55], [-0.5, 0.99, 9.34], [-4.35, 3.74, 9.34], [-2.14, 2.86, 10.68], [-2.7, 0.11, 10.68], [-1.19, 1.34, 11.07], [-3.64, 4.09, 11.07], [-0.35, 5.05, 11.89], [-4.49, 2.29, 11.89], [-2.07, 1.22, 12.99], [-2.77, 3.98, 12.99], [-1.23, 4.94, 13.81], [-3.61, 2.19, 13.81], [-0.27, 3.41, 14.19], [-4.56, 0.66, 14.19], [-2.88, 2.55, 15.54], [-1.96, 5.3, 15.54], [-4.56, 4.44, 16.89], [-0.27, 1.68, 16.89], [-3.61, 2.91, 17.27], [-1.23, 0.15, 17.27], [-2.77, 1.12, 18.09], [-2.07, 3.88, 18.09], [-4.49, 2.81, 19.2], [-0.35, 0.05, 19.19], [-3.65, 1.01, 20.0], [-1.19, 3.77, 20.02], [-2.7, 4.99, 20.4], [-2.14, 2.24, 20.4], [-0.48, 4.08, 21.76], [-4.37, 1.4, 21.7], [-1.99, 0.58, 23.01], [-2.71, 3.29, 23.45], [-1.15, 4.47, 23.53], [-3.59, 1.52, 23.46], [-0.27, 2.76, 24.37], [-4.42, 5.38, 24.1], [-9.54, 5.14, 6.74], [-4.99, 2.39, 6.74], [-8.6, 3.65, 7.55], [-5.92, 0.89, 7.54], [-7.41, 2.12, 7.55], [-7.12, 4.88, 7.55], [-5.33, 0.99, 9.34], [-9.18, 3.74, 9.34], [-6.98, 2.86, 10.68], [-7.54, 0.11, 10.68], [-6.03, 1.34, 11.07], [-8.48, 4.09, 11.07], [-5.19, 5.05, 11.89], [-9.33, 2.29, 11.89], [-6.91, 1.22, 12.99], [-7.6, 3.98, 12.99], [-6.07, 4.94, 13.81], [-8.44, 2.19, 13.81], [-5.11, 3.41, 14.19], [-9.4, 0.66, 14.19], [-7.72, 2.55, 15.54], [-6.8, 5.3, 15.54], [-9.4, 4.44, 16.89], [-5.11, 1.68, 16.89], [-8.44, 2.91, 17.27], [-6.07, 0.15, 17.27], [-7.6, 1.12, 18.09], [-6.91, 3.88, 18.09], [-9.33, 2.81, 19.19], [-5.2, 0.05, 19.2], [-8.46, 1.01, 19.96], [-6.01, 3.77, 20.05], [-7.55, 5.0, 20.4], [-6.99, 2.25, 20.41], [-5.39, 4.12, 21.79], [-9.24, 1.38, 21.71], [-7.01, 0.53, 23.37], [-7.59, 3.17, 23.39], [-6.15, 4.35, 23.57], [-8.67, 1.56, 23.45], [-5.14, 2.58, 24.25], [-9.31, 5.47, 24.29], [-4.46, 4.49, 43.67], [-2.84, 1.77, 43.12], [-4.85, 0.93, 43.08], [-6.86, 2.2, 42.95], [-8.03, 0.88, 42.13], [-3.32, 3.59, 42.41], [-9.59, 5.14, 41.91], [-1.64, 0.99, 41.42], [-6.33, 0.06, 41.45], [-4.64, 2.6, 41.17], [-3.53, 5.35, 41.1], [-1.83, 3.12, 40.91], [-6.65, 3.44, 41.04], [-8.67, 2.14, 40.73], [-0.09, 3.89, 40.17], [-4.95, 0.89, 39.99], [-1.17, 5.48, 39.42], [-3.13, 3.82, 39.19], [-7.98, 4.52, 39.28], [-6.41, 2.04, 38.99], [-5.13, 4.8, 38.77], [-3.55, 1.69, 38.65], [-8.45, 1.13, 38.63], [-0.67, 2.71, 38.37], [-1.77, 1.0, 37.76], [-6.61, 3.76, 37.76], [-2.85, 4.82, 37.19], [-4.82, 0.91, 36.89], [-9.68, 0.28, 36.87], [-8.05, 2.7, 36.65], [-6.83, 5.46, 36.56], [-5.22, 3.04, 36.34], [-0.38, 3.66, 36.33], [-2.38, 2.06, 36.04], [-3.44, 3.76, 35.46], [-8.28, 1.0, 35.46], [-4.5, 5.46, 34.87], [-6.49, 3.85, 34.58], [-1.66, 4.47, 34.57], [-0.05, 2.06, 34.35], [-8.5, 4.81, 34.26], [-6.88, 1.71, 34.04], [-2.06, 1.09, 34.02], [-4.02, 2.7, 33.73], [-5.1, 1.0, 33.15], [-0.26, 3.76, 33.15], [-6.18, 4.82, 32.57], [-8.15, 0.91, 32.27], [-3.33, 0.28, 32.26], [-1.7, 2.7, 32.04], [-0.48, 5.46, 31.95], [-8.55, 3.04, 31.73], [-3.71, 3.66, 31.71], [-5.71, 2.06, 31.43], [-6.77, 3.76, 30.84], [-1.93, 1.0, 30.84], [-7.86, 5.41, 30.19], [-0.13, 3.86, 29.95], [-5.02, 4.43, 29.9], [-3.43, 2.05, 29.83], [-2.16, 4.78, 29.69], [-0.55, 1.73, 29.35], [-5.41, 1.08, 29.43], [-7.34, 2.64, 29.25], [-8.46, 1.1, 28.45], [-3.52, 3.67, 28.64], [-9.49, 4.91, 27.78], [-1.96, 0.78, 27.31], [-6.61, 0.45, 27.67], [-4.97, 2.62, 27.39], [-3.93, 5.32, 27.35], [-2.04, 2.99, 27.32], [-6.92, 3.79, 27.42], [-8.54, 2.36, 26.81], [-0.36, 3.58, 26.35], [-5.21, 0.91, 26.09], [-1.74, 4.82, 25.47], [-3.69, 3.72, 25.62], [-6.15, 4.57, 25.54], [-3.2, 1.56, 25.48]], "largest_force_eV_per_A": 0.037}, "notes_on_the_results": {"warnings": ["YScO₃'s bare levels, and so the dipole, are those of its partly filled plane, and may be far from a real surface's. So may the line-up, where the crystals hardly bond."]}, "run_times": ["structure search with the learned potential PET-MAD and D3 (164 atoms): 447 s on 16 vCPUs (AMD EPYC).", "r²SCAN+rVV10 potentials and edges of a bulk crystal in our DFT code, 2 runs (14 to 20 atoms): 9 to 13 s each on 16 vCPUs (AMD EPYC, Intel Xeon).", "HSE06 band edges of a bulk crystal in our DFT code (14 atoms): 10 s on 16 vCPUs (AMD EPYC).", "HSE06 band edges of a bulk crystal in our DFT code (20 atoms): 14 s on 60 vCPUs (AMD EPYC).", "r²SCAN+rVV10 relaxation of a slab in our DFT code, 5 runs (80 to 164 atoms): 54 to 1,097 s each on 16 vCPUs (AMD EPYC, Intel Xeon).", "r²SCAN+rVV10 single point of a slab in our DFT code, 5 runs (80 to 164 atoms): 29 to 214 s each on 16 vCPUs (AMD EPYC, Intel Xeon)."]}